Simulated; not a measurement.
{"property": "nucleation of a metal on a surface: a small cluster, flat against heaped", "metal": "Pd", "atoms": 6, "substrate": "hydroxylated monoclinic HfO₂(-111), with 2.3 terminal OH and 2.3 bridging OH per nm²", "series": ["Pd clusters on hydroxylated monoclinic HfO₂(-111), with 2.3 terminal OH and 2.3 bridging OH per nm², by the number of atoms", "Clusters of 6 atoms on hydroxylated monoclinic HfO₂(-111), with 2.3 terminal OH and 2.3 bridging OH per nm², by the metal", "Clusters of 6 Pd atoms, by the substrate"], "slab": "The slab was cut from the bulk crystal, with 3 trilayers, of which the lowest is held. Water was split on it, at places that were sought with the learned potential PET-MAD and ranked in r²SCAN+rVV10. Its back has the same ending, which is held too. Its cell has 126 atoms. A terminal OH can lean over to bridge two Hf at almost no change of energy, so an adsorbate can move it. On the like face of ZrO₂ every OH is bridging.", "method": "Plane-wave PAW DFT, with a dipole correction, a 2×2 k-mesh and 0.03 eV of Gaussian smearing, from which the energies are extrapolated to none. r²SCAN+rVV10 (cutoff 570 eV) chose the structures. PBEsol (510 eV) and rev-vdW-DF2 (510 eV) relaxed those again wherever they give a value, with no wider search. All are on r²SCAN+rVV10's lattice. HSE06+D3(BJ) (510 eV) gives single points on r²SCAN+rVV10's structures. In the DFT code each final energy had a search for lower electronic states with collinear spins, which doesn't try every magnetic order. There is no spin–orbit, zero-point or thermal term, and no vibrations were calculated. The free atom is in each method's lowest state, which needn't be the real atom's.", "search": "The learned potentials PET-MAD-S v1.6.0 and PET-OMat-S v1.0.0 (with D3) and a third one relaxed 530 random, grown and altered starts, and any that split or came within 4.3 Å of its periodic image was dropped. r²SCAN+rVV10 at 450 eV on a 1×1 k-mesh shifted off Γ began to relax 26 of their low structures, and went on with 9, of which 4 had the full settings. A potential also chose some of the relaxations' steps, but every structure here ends on DFT's own forces (at most 0.06 eV/Å, or 0.08 in the other relaxed methods).", "definitions": "A cluster is heaped if an atom sits on top of others, or stands over 1.2 Å above one and clearly further from the slab, so an upright one counts. Any other is called flat, and can be tilted, puckered or even three-dimensional. Either may be a saddle. One under which a bond of the slab has parted counts apart, as reacted. Reactions, alloying and defects weren't searched for. But for their difference, the energies are of the lower of flat and heaped, and a positive binding is a gain.", "known_errors": "This method missed our own marks against measurements. In r²SCAN+rVV10, dimers' binding on metals had a median error of 47% (0.09 eV; always guessing the measured median gives 34%), too strong in 6 of 14, with the right sign in 10 of 11 changes over 0.1 eV. Lone atoms' binding, nearly all on metals, had a median error of 26% (0.53 eV; always guessing the measured median gives 15%), too strong in 21 of 26, with the right sign in 48 of 62 changes over 0.1 eV. Whether the flat cluster of six is the lower gave the observed wetting in 50 of 59 pairs, and wrongly said 'wets' in 9 and 'does not wet' in 0, while guessing that metals alone are wetted gets 50. No nitride, silica or passivated face was among these. A search of twice the effort from another seed, on 25 random pairs of this sort, ended over 0.1 eV lower for 8 of 129 structures and as much higher for 1 (by at most 1.2 eV, or 11% of that one's binding against free atoms). It found 6 forms that the first hadn't, and missed 3. With a denser mesh (and a metal one layer thicker) or a wider sheet, the binding per atom of 12 clusters of four against free atoms moved by at most 0.09 eV (2%). Heaped less flat moved by at most 0.11 eV (10% of its mean size), but for one case whose new search missed the lowest heap, by 2.0 eV.", "doubts": ["Bulk Pd is magnetic in r²SCAN+rVV10, which the real metal isn't."], "energies_eV": {"heaped less flat, for the whole cluster (positive if flat is lower)": {"r²SCAN+rVV10": -1.29, "rev-vdW-DF2": -1.37, "HSE06+D3(BJ)": -1.64}, "binding per atom, against lone adatoms": {"r²SCAN+rVV10": 0.26, "rev-vdW-DF2": 0.28, "HSE06+D3(BJ)": 0.19}, "binding of the last atom, against a lone adatom": {"r²SCAN+rVV10": 0.74, "rev-vdW-DF2": 0.88}, "energy per atom over the bulk metal": {"r²SCAN+rVV10": 1.46, "rev-vdW-DF2": 1.37}, "binding per atom, against free atoms": {"r²SCAN+rVV10": 2.98, "rev-vdW-DF2": 2.65, "HSE06+D3(BJ)": 2.36}, "binding against two clusters, of 4 and 2 atoms": {"r²SCAN+rVV10": 1.4, "rev-vdW-DF2": 1.61, "HSE06+D3(BJ)": 1.24}, "binding against two clusters, of 3 and 3 atoms": {"r²SCAN+rVV10": 2.43, "rev-vdW-DF2": 2.68}}, "agreement_on_the_sign": {"heaped less flat, for the whole cluster (positive if flat is lower)": "all 3 methods agree", "binding per atom, against lone adatoms": "all 3 methods agree"}, "changes_of_form": ["In PBEsol the heaped cluster reacted with the surface."], "structures_in_r²SCAN+rVV10": {"surface_cell_ang": [[11.87, 0.0], [-4.94, 11.03]], "flat": {"shape": "planar", "raised_atoms": 0, "distances_between_neighbours_ang": [2.46, 2.46, 2.47, 2.52, 2.53, 2.56, 2.58, 2.69, 3.22], "each_atom's_nearest_in_the_slab_ang": ["Hf 2.82, O 2.94, H 3.07, O 3.16", "O 2.24, H 2.43", "O 2.22", "O 2.15", "O 2.10, H 2.41", "O 2.17, O 2.30"], "heights_over_the_clean_slab's_highest_atom_but_H_ang": [1.18, 0.92, 0.85, 0.82, 0.61, 0.48], "largest_move_of_a_slab_atom_but_H_ang": 0.48, "bader_charge_e": 0.02, "atoms'_Hirshfeld_moments_muB": [0.0, 0.0, 0.0, 0.0, 0.0, 0.0], "moment_of_the_cell_muB": 0.0, "highest_filled_and_lowest_empty_level_on_the_mesh_from_the_vacuum_eV": [-4.86, -4.0], "binding_within_the_cluster_lifted_off_and_frozen_eV": 10.75, "binding_of_that_frozen_cluster_to_the_slab_eV": 5.84, "distance_to_its_periodic_image_ang": 6.3, "atoms_from_its_middle_ang": ["Pd 0.37 -1.63 0.37", "Pd -1.87 -0.37 0.11", "Pd -0.29 1.51 0.04", "Pd 1.94 0.33 0.01", "Pd -1.82 -2.81 -0.20", "Pd 1.66 2.98 -0.33"], "nearest_slab_atoms_ang": ["O -2.26 -4.80 -0.74", "O 3.84 -0.38 -0.72", "O 0.56 3.33 -2.16", "O -1.72 3.01 -0.74", "O -3.17 0.73 -1.34", "O 3.16 4.31 -1.45", "H -1.43 -5.18 -0.44", "H -2.68 1.57 -1.12", "Hf -2.14 -3.79 -2.71", "H 4.63 -0.35 -0.18", "H -2.23 3.50 -0.08", "Hf 0.77 -2.24 -2.35", "O -0.26 -0.41 -2.23", "Hf 0.99 1.16 -2.58", "O 2.12 -0.68 -2.76", "H 3.71 5.03 -1.01", "O 3.00 1.77 -2.70", "O -3.33 -1.90 -2.65", "O -0.07 -4.24 -2.21", "H 3.06 -2.36 -0.92", "Hf 1.48 5.20 -2.52", "O 2.56 -3.05 -1.40", "Hf -2.07 -0.37 -3.07"]}, "heaped": {"shape": "three-dimensional", "raised_atoms": 1, "distances_between_neighbours_ang": [2.52, 2.54, 2.55, 2.56, 2.58, 2.59, 2.64, 2.65, 2.74, 2.74, 3.16], "each_atom's_nearest_in_the_slab_ang": ["Hf 4.60", "O 2.16", "O 2.14", "O 2.18", "O 2.06", "O 2.17"], "heights_over_the_clean_slab's_highest_atom_but_H_ang": [2.72, 0.69, 1.3, 0.81, 1.01, 0.17], "largest_move_of_a_slab_atom_but_H_ang": 1.39, "bader_charge_e": -0.05, "atoms'_Hirshfeld_moments_muB": [0.4, 0.3, 0.6, 0.4, 0.1, 0.1], "moment_of_the_cell_muB": 2.0, "highest_filled_and_lowest_empty_level_on_the_mesh_from_the_vacuum_eV": [-4.47, -4.08], "binding_within_the_cluster_lifted_off_and_frozen_eV": 11.96, "binding_of_that_frozen_cluster_to_the_slab_eV": 5.93, "distance_to_its_periodic_image_ang": 7.0, "atoms_from_its_middle_ang": ["Pd -0.56 -0.17 1.60", "Pd -1.65 -1.20 -0.43", "Pd -2.13 1.27 0.18", "Pd 0.40 1.21 -0.31", "Pd 1.07 -1.34 -0.11", "Pd 2.88 0.24 -0.95"], "nearest_slab_atoms_ang": ["O 2.05 -2.85 -1.10", "O -3.30 2.51 -1.11", "O -2.36 -2.22 -2.19", "O 3.96 1.64 -2.21", "O 1.12 2.68 -1.74", "H 2.96 -2.88 -0.77", "Hf -1.04 -0.51 -2.96", "H -3.96 3.09 -0.71", "H 1.65 3.45 -1.36", "Hf 5.04 -0.29 -2.71", "Hf 2.19 1.60 -3.38", "O -1.46 1.51 -2.67", "Hf 2.07 -1.78 -3.00", "O 0.91 0.04 -3.23", "H -4.59 -0.71 -1.06", "O 3.34 -0.19 -3.96", "H 1.05 -4.19 -1.31", "O 0.10 -2.37 -2.90", "O 4.18 -2.23 -2.51"]}}, "states_in_HSE06+D3(BJ)": {"flat": {"moment_of_the_cell_muB": 0.0, "highest_filled_and_lowest_empty_level_on_the_mesh_from_the_vacuum_eV": [-5.18, -3.66]}, "heaped": {"moment_of_the_cell_muB": 2.0, "highest_filled_and_lowest_empty_level_on_the_mesh_from_the_vacuum_eV": [-4.95, -3.52]}, "clean slab": {"band_edges_from_the_vacuum_on_a_2x2_mesh_through_Gamma_eV": [-7.74, -1.76]}, "D3's_part_of_heaped_less_flat_which_can_jump_with_coordination_eV": 0.18}, "lone_adatom": {"binding_against_the_free_atom_eV": {"r²SCAN+rVV10": 2.72, "PBEsol": 2.68, "rev-vdW-DF2": 2.37, "HSE06+D3(BJ)": 2.17}, "in_r²SCAN+rVV10": {"each_atom's_nearest_in_the_slab_ang": ["O 2.12, O 2.12"], "heights_over_the_clean_slab's_highest_atom_but_H_ang": [0.06], "largest_move_of_a_slab_atom_but_H_ang": 0.81, "bader_charge_e": 0.03, "atoms'_Hirshfeld_moments_muB": [0.0], "moment_of_the_cell_muB": 0.0, "highest_filled_and_lowest_empty_level_on_the_mesh_from_the_vacuum_eV": [-5.51, -2.11]}}, "free_atom's_unpaired_electrons": {"r²SCAN+rVV10": 0.0, "PBEsol": 0.0, "rev-vdW-DF2": 0.0, "HSE06+D3(BJ)": 0.0}, "bulk_metal_cohesive_energy_eV": {"r²SCAN+rVV10": 4.44, "PBEsol": 4.44, "rev-vdW-DF2": 4.02}, "clean_slab_in_r²SCAN+rVV10": {"band_edges_from_the_vacuum_on_a_2x2_mesh_through_Gamma_eV": [-7.01, -2.15]}, "other_runs": "Those of the lone adatom, the clean slab and the other references are in this pair's record of two atoms, and each smaller cluster's in its own.", "run_times": ["relaxations with a learned potential, and not DFT, 5 runs (132 atoms): 2 to 40 s each on one shared H100.", "search for a cluster's structures on the learned potential PET-MAD-S v1.6.0 (132 atoms): 1,708 s on 8 vCPUs (AMD EPYC).", "search for a cluster's structures on the learned potential PET-OMat-S v1.0.0 (132 atoms): 1,263 s on 8 vCPUs (AMD EPYC).", "r²SCAN+rVV10 points of a first look at a cluster, in the DFT code, 11 runs (132 atoms): 13 to 20 s each on one H100.", "r²SCAN+rVV10 points of a first look at a cluster (first steps chosen on PET-MAD-S v1.6.0, corrected to them), in the DFT code, 8 runs (132 atoms): 24 to 37 s each on one H100.", "r²SCAN+rVV10 points of a first look at a cluster (first steps chosen on PET-OMat-S v1.0.0, corrected to them), in the DFT code, 7 runs (132 atoms): 22 to 30 s each on one H100.", "r²SCAN+rVV10 points that relax a cluster, in the DFT code, 7 runs (132 atoms): 13 to 46 s each on one H100.", "r²SCAN+rVV10 points that relax a cluster (first steps chosen on PET-MAD-S v1.6.0, corrected to them), in the DFT code, 2 runs (132 atoms): 29 to 42 s each on one H100.", "r²SCAN+rVV10 points that relax a cluster, with the search for lower states, in the DFT code, 4 runs (132 atoms): 63 to 96 s each on one H100.", "PBEsol points that relax a cluster, with the search for lower states, in the DFT code, 3 runs (132 atoms): 47 to 97 s each on one H100.", "rev-vdW-DF2 points that relax a cluster, with the search for lower states, in the DFT code, 2 runs (132 atoms): 46 to 74 s each on one H100.", "HSE06+D3(BJ) single point of a cluster on its slab, with the search for lower states, in the DFT code, 2 runs (132 atoms): 289 to 354 s each on one H100.", "r²SCAN+rVV10 single points of a cluster lifted off its slab, with the search for lower states, in the DFT code, 2 runs (6 atoms): 16 to 22 s each on one H100."]}